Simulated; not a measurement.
{"formula": "SrY2RhO6", "space_group": "P2_1/c", "property": "orbital make-up of the electronic states", "method": {"name": "r²SCAN, with Löwdin's projections of the states", "program": "our DFT code", "known_error": "In our tests on 61 crystals, our DFT code and VASP agreed within 0.05 eV on a centre and 1 point on a share nine times in ten, but another choice of orbitals often changes a share by 10 to 60% of itself, and typically moves a centre by 0.1 eV, or by 0.3 for an early metal's d and 0.7 for a metal's p."}, "notes": ["Our DFT code projects the states on free atoms' orbitals, made orthogonal by Löwdin's method, and our own script averages over energy, so counts and shares are approximate.", "A shell's centre is the mean energy of the middle 80% of its filled states, over all its element's atoms, and its marks are the means around their 10% and 90% points. Its count includes its share of the bonds, so a formally empty shell has one too.", "What a shell has below the lowest energy that is counted, as in the 2s bands of N, O and F, is left out, so its count can be short.", "Energies are from the valence-band top, and states are counted down to −12 eV. A shell may have gaps between its marks, so its centre is a mean and needn't be a level. Weight in a distant band can pull a mark far out, and the centre too.", "The shares of the highest filled and the lowest empty state are means over any states that are degenerate with them. Those within 0.3 eV can differ, since a flatter band nearby can outweigh that state.", "The rest of the states lies in shells that aren't named, such as most elements' outer s, or in no orbital, as between the atoms. Most metals' empty p shells aren't projected on, so their neighbours' counts and shares take in part of that weight.", "The empty d shell of Sr is projected on for the shares, and not for the counts.", "The d shells of Sr and Y are wide enough to take in part of the neighbours' states, so their weight in the filled states can be too high.", "The remaining notes are on the crystal's structure and ground state.", "r²SCAN can choose the wrong magnetic order, or give one to a crystal that really has none."], "caution": "The crystal's structure or ground state is in some doubt; see the notes after the results.", "values": {"filled_shells": {"Y 4d": {"electrons_per_atom": 1.2, "centre_eV": -3.49, "lower_mark_eV": -5.2, "upper_mark_eV": -1.6}, "Rh 4d": {"electrons_per_atom": 6.9, "centre_eV": -3.18, "lower_mark_eV": -5.6, "upper_mark_eV": -0.2}, "O 2p": {"electrons_per_atom": 5.0, "centre_eV": -3.01, "lower_mark_eV": -5.1, "upper_mark_eV": -1.4}}, "shares_within_0.3_eV_of_the_valence_band_top_percent": {"Rh 4d": 56, "O 2p": 38, "Y 4d": 2, "Sr 4d": 1, "the rest": 2}, "shares_within_0.3_eV_of_the_conduction_band_bottom_percent": {"Rh 4d": 63, "O 2p": 31, "Y 4d": 3, "Sr 4d": 1, "the rest": 2}, "shares_of_the_highest_filled_state_percent": {"Rh 4d": 54, "O 2p": 41, "Y 4d": 2, "Sr 4d": 1, "the rest": 3}, "shares_of_the_lowest_empty_state_percent": {"Rh 4d": 63, "O 2p": 30, "Y 4d": 3, "Sr 4d": 2, "the rest": 3}}, "structure": {"cell": {"a": 5.482, "b": 5.976, "c": 9.948, "beta": 123.19}, "sites": [["Y", "4e", 0.2126, 0.0372, 0.7198], ["Sr", "2a", 0, 0, 0], ["Rh", "2d", 0.5, 0, 0.5], ["O", "4e", 0.1644, 0.1539, 0.4762], ["O", "4e", 0.2247, 0.7378, 0.3828], ["O", "4e", 0.4273, 0.124, 0.2866]], "relaxed_in": "r²SCAN", "starting_structure": "a guess, made by putting other elements into a known structure and scaling its cell"}, "ground_state": {"method": "r²SCAN", "program": "our DFT code", "energy_above_hull_meV_per_atom": 139, "magnetic_order": "antiferromagnetic"}, "notes_on_the_results": {"notes": ["The remaining notes are on the crystal's structure and ground state.", "The crystal's relaxation moved far from the starting structure.", "Without a U, the gap in r²SCAN of a compound with moments on an open d shell can be several times too narrow.", "The ground state leaves out spin–orbit coupling, which is strong on Rh, and can change or remove the moments, and with them the order and any gap."]}, "run_times": {"this_property": ["Our DFT code, r²SCAN single point with density of states, 2 runs (40 atoms, 80 k-points, 360-point k-mesh for the density of states, spin-polarised): 6.4 to 7.4 min each on 16 vCPUs (AMD EPYC).", "Of these, the runs added for the analysis of the shells (methods run: r²SCAN) used 1.7 vCPU-hours.", "Of these, the runs added for the analysis of the band edges (methods run: r²SCAN) used 2.0 vCPU-hours.", "A calculation may also rest on runs that weren't added for it."]}}